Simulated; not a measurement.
{"property": "how strain changes a point defect's energies", "host": "polar Hf0.5Zr0.5O2 with its cations ordered", "formula": "HfZrO4", "defect": "N on a site of O paired with Sc on a site of Hf", "symbol": "N_O–Sc_Hf", "method": "Plane-wave PAW DFT, in a supercell of 144 sites with one k-point away from Γ, Gaussian smearing of 0.01 eV and no symmetry, at 0 K and without vibrations, dispersion or spin–orbit coupling. Each charge starts from its own lowest site, structure and spin, which a search of many sites, rebonded shapes and random moves had found in r²SCAN and HSE06, without strain and with an older build. HSE06 relaxed the atoms to 0.005 eV/Å without strain, and to 0.01 at each strain of the series. DD-r²SCAN and r²SCAN each moved the atoms again, without strain. Each method has its own lattice and elastic constants, and its cutoff's middle is 510 eV in HSE06, 570 eV in DD-r²SCAN and 570 eV in r²SCAN. DD-r²SCAN is a dielectric-dependent global hybrid on r²SCAN, whose 20.5% of exact exchange is the inverse of r²SCAN's optical permittivity. Each relaxed cell was searched for lower electronic states, with an open shell's net spin held. A strained one starts from the unstrained structure and magnetic order, so another form may come lower under strain. Dipoles come from the stress less the perfect supercell's, averaged over the defect's own symmetry. Charged formation energies have Kumagai and Oba's correction, with r²SCAN's static permittivity and its slope in the strain. Their dipoles take the band edge's own slope, in place of the program's estimated offset.", "known_error": "Against measurements, and as a share of their mean size, HSE06 missed the volumes of 12 dopants in Si, Ge, GaAs and diamond by 20% on average, the pressure shifts of 16 levels in Si, Ge, GaAs and InP by 19%, and the traceless dipoles of 6 defects in Si and diamond by 26%, with every clear sign right. Most of those levels' shifts are largely the band's own. No other host was checked, and so no oxide or nitride.", "definitions": "Strain and stress are positive in tension. The conventional cell's a lies along x and its b in the plane of x and y, and tensors are listed as xx, yy, zz, yz, xz and xy. The elastic dipole is minus the formation energy's slope in the strain, with the atoms' chemical potentials fixed. The relaxation volume is that energy's slope in the pressure, where 1 Å³ is 6.24 meV/GPa. It's the crystal's change of volume at a fixed number of sites. An atom's listed neighbours are only its nearest, and may leave out bonds that are over about a tenth longer. A charged defect's values depend on where its electrons go, and have the Fermi level tied to the valence band's top unless they name the conduction band. Where a strain splits either edge, dipoles and slopes take its mean, while the series takes the highest valence state and the lowest conduction one. Under biaxial strain the crystal is a film on the named plane with a free face, and under uniaxial stress a bar along the named direction with free sides, both by linear elasticity. The values hold only for the printed form and its copies under the host's symmetry. Any form on an unlike site or along an unlike bond wasn't strained, though it can lie close in energy and have slopes of the other sign.", "notes": ["By the search it can also take the charge -2, +3 and +4, at which it wasn't strained.", "All the methods share a supercell and k-point that needn't have the host's symmetry. Where an unpaired electron has nearly equal orbitals to choose from, that can pick one or turn the dipole."], "host_crystal": {"space_group": "Pc", "a_b_c_Å": {"HSE06": [5.256, 5.046, 5.072], "DD-r²SCAN": [5.242, 5.034, 5.059], "r²SCAN": [5.265, 5.051, 5.078]}, "β_in_HSE06_degrees": 90.2, "volume_per_atom_Å3": {"HSE06": 11.21, "DD-r²SCAN": 11.13, "r²SCAN": 11.25}, "bulk_modulus_GPa": {"HSE06": 215, "DD-r²SCAN": 227, "r²SCAN": 214}, "elastic_constants_in_HSE06_GPa": {"C11": 370, "C12": 141, "C13": 105, "C22": 415, "C23": 132, "C25": 3, "C33": 406, "C35": 3, "C44": 95, "C46": -2, "C55": 88, "C66": 130}, "band_gap_eV": {"HSE06": 5.63, "DD-r²SCAN": 6.36, "r²SCAN": 4.47}, "gap_under_pressure_meV_per_GPa": {"HSE06": 10.9, "DD-r²SCAN": 13.5, "r²SCAN": 13.0}, "dipole_to_add_per_unit_charge_for_the_conduction_band_in_HSE06_eV": [-0.3, 3.6, 4.3, 0.0, 0.6, 0.0]}, "states": [{"charge": 2, "net_spin_μB": 0, "structure_in_HSE06": {"point_group_within_0.1_Å": "1", "in_words": "One Sc has 6 O at 2.01 to 2.24 Å and 1 N at 2.07 Å, and lies 0.39 Å from a site of Hf, which in the perfect crystal has 7 neighbours at a mean 2.15 Å. One N lies between the sites, with 2 O at 1.44 Å, 1 Sc at 2.07 Å and 1 Hf at 2.26 Å. A site of O, which in the perfect crystal has 3 neighbours at a mean 2.11 Å, is empty, with 1 Hf at 2.22 Å, 1 Zr at 2.36 Å and 1 Sc at 2.42 Å from its middle. The host's other largest moves are O by 0.59 Å and O by 0.37 Å.", "nearest_atoms_Å": ["Sc -0.96 1.06 0.19", "N 0.08 -0.73 0.31", "O -0.28 -0.47 1.68", "O -1.19 -0.97 -0.34", "O -2.29 1.75 1.52", "O 0.28 2.01 -1.14", "O -2.48 1.75 -1.09", "O 0.39 2.07 1.47", "Hf 1.82 -2.17 0.27", "Zr 1.51 0.81 -2.50"]}, "Bader_charges_and_volumes_in_HSE06": "Sc +2.09 e and 8.1 Å³; N -0.28 e and 10.0 Å³; the perfect host's Hf +2.78 e and 9.7 Å³; the perfect host's O -1.38 e and 11.9 Å³; the perfect host's Zr +2.74 e and 9.8 Å³", "elastic_dipole_eV": {"HSE06": [3.6, 7.2, 5.1, -4.6, -3.9, -0.6], "DD-r²SCAN": [3.4, 7.3, 5.1, -4.7, -3.9, -0.9], "r²SCAN": [3.6, 7.7, 5.3, -4.4, -3.7, -0.7]}, "relaxation_volume_Å3": {"HSE06": 3.9, "DD-r²SCAN": 3.7, "r²SCAN": 4.1}, "relaxation_volume_with_the_Fermi_level_at_the_conduction_band_Å3": {"HSE06": 7.4, "DD-r²SCAN": 8.0, "r²SCAN": 8.2}, "slopes_of_the_formation_energy": {"meV_per_%_of_biaxial_strain": {"(0 0 1)": {"HSE06": -79, "DD-r²SCAN": -77, "r²SCAN": -81}}, "meV_per_%_of_strain_under_uniaxial_stress": {"[1 0 0]": {"HSE06": -6, "DD-r²SCAN": -2, "r²SCAN": -3}}}}, {"charge": 1, "net_spin_μB": 1, "structure_in_HSE06": {"point_group_within_0.04_Å": "1", "in_words": "One Sc has 6 O at 1.99 to 2.26 Å and 1 N at 2.08 Å, and lies 0.34 Å from a site of Hf, which in the perfect crystal has 7 neighbours at a mean 2.15 Å. One N lies between the sites, with 1 O at 1.38 Å, 1 Sc at 2.08 Å and 1 Zr at 2.21 Å. A site of O, which in the perfect crystal has 3 neighbours at a mean 2.11 Å, is empty, with 1 Hf at 2.30 Å, 1 Zr at 2.33 Å and 1 Sc at 2.33 Å from its middle. The host's other largest moves are O by 0.41 Å. The largest moments, in μB, are 0.67 on N and 0.15 on O.", "nearest_atoms_Å": ["Sc 0.27 -1.25 0.65", "N 0.34 0.53 -0.42", "O 1.67 0.25 -0.29", "O -1.14 -2.05 1.81", "O 1.56 -2.41 1.79", "O 1.41 -2.33 -0.81", "O 0.82 -0.02 2.36", "Zr 0.07 1.78 -2.22", "O -1.30 -1.99 -0.78", "Hf -2.46 1.79 0.55"]}, "Bader_charges_and_volumes_in_HSE06": "Sc +2.11 e and 8.2 Å³; N -0.51 e and 11.9 Å³", "elastic_dipole_eV": {"HSE06": [1.6, 7.3, 10.0, -1.9, -3.3, 0.6], "DD-r²SCAN": [1.6, 7.6, 10.3, -2.3, -3.4, 0.7], "r²SCAN": [1.7, 7.6, 10.0, -2.1, -3.4, 0.7]}, "relaxation_volume_Å3": {"HSE06": 4.6, "DD-r²SCAN": 4.6, "r²SCAN": 4.7}, "relaxation_volume_with_the_Fermi_level_at_the_conduction_band_Å3": {"HSE06": 6.3, "DD-r²SCAN": 6.7, "r²SCAN": 6.8}, "slopes_of_the_formation_energy": {"meV_per_%_of_biaxial_strain": {"(0 0 1)": {"HSE06": -31, "DD-r²SCAN": -30, "r²SCAN": -32}}, "meV_per_%_of_strain_under_uniaxial_stress": {"[1 0 0]": {"HSE06": 22, "DD-r²SCAN": 26, "r²SCAN": 24}}}}, {"charge": 0, "net_spin_μB": 0, "structure_in_HSE06": {"point_group_within_0.1_Å": "1", "in_words": "One Sc has 6 O at 2.01 to 2.27 Å and 1 N at 2.20 Å, and lies 0.25 Å from a site of Hf, which in the perfect crystal has 7 neighbours at a mean 2.15 Å. One N has 1 O at 1.49 Å, 1 Hf at 2.14 Å, 1 Sc at 2.20 Å and 1 Zr at 2.24 Å, and lies 0.41 Å from a site of O, which in the perfect crystal has 3 neighbours at a mean 2.11 Å. The host's other largest moves are O by 0.86 Å.", "nearest_atoms_Å": ["N 0.69 -0.72 -0.47", "Sc -0.68 0.72 0.49", "O -0.76 -1.04 -0.48", "O -2.12 1.56 1.69", "O 0.57 1.92 1.68", "Hf 1.91 -2.25 0.38", "O 0.40 1.94 -0.90", "O -0.19 -0.45 2.31", "Zr 1.53 0.48 -2.15", "O -2.29 1.52 -0.89"]}, "Bader_charges_and_volumes_in_HSE06": "Sc +2.13 e and 8.2 Å³; N -1.03 e and 12.0 Å³", "elastic_dipole_eV": {"HSE06": [-1.1, 9.2, 10.1, 0.1, -2.5, -0.3], "DD-r²SCAN": [-1.3, 9.7, 10.5, 0.3, -2.5, -0.6], "r²SCAN": [-1.0, 9.5, 10.2, 0.3, -2.6, -0.6]}, "relaxation_volume_Å3": {"HSE06": 4.2, "DD-r²SCAN": 4.3, "r²SCAN": 4.5}, "slopes_of_the_formation_energy": {"meV_per_%_of_biaxial_strain": {"(0 0 1)": {"HSE06": -23, "DD-r²SCAN": -21, "r²SCAN": -23}}, "meV_per_%_of_strain_under_uniaxial_stress": {"[1 0 0]": {"HSE06": 54, "DD-r²SCAN": 61, "r²SCAN": 57}}}}], "levels": [{"transition": "(+2/+1)", "notes": ["These charges' lowest forms are different centres, on unlike sites, along unlike axes or with their parts exchanged. So this level and its shifts hold only if the defect can move from one to the other."], "above_the_valence_band_eV": {"HSE06": 2.02, "DD-r²SCAN": 2.15, "r²SCAN": 1.07}, "growth_of_its_distance_from_the_valence_band_meV_per_GPa": {"HSE06": 4, "DD-r²SCAN": 6, "r²SCAN": 4}, "growth_of_its_distance_from_the_conduction_band_meV_per_GPa": {"HSE06": 7, "DD-r²SCAN": 8, "r²SCAN": 9}}, {"transition": "(+1/0)", "notes": ["These charges' lowest forms are different centres, on unlike sites, along unlike axes or with their parts exchanged. So this level and its shifts hold only if the defect can move from one to the other."], "above_the_valence_band_eV": {"HSE06": 2.07, "DD-r²SCAN": 2.5, "r²SCAN": 1.31}, "growth_of_its_distance_from_the_valence_band_meV_per_GPa": {"HSE06": -2, "DD-r²SCAN": -2, "r²SCAN": -2}, "growth_of_its_distance_from_the_conduction_band_meV_per_GPa": {"HSE06": 13, "DD-r²SCAN": 15, "r²SCAN": 15}}], "agreement_of_the_methods": "Each of the defect's volumes and slopes has 3 methods. Of the 13 that aren't close to zero, they agree on every sign, and their range is a median 10% of the largest size. They agree on the order of the charges' volumes.", "series_in_HSE06": {"hydrostatic_pressure": {"volume_change_%": [-1.5, 0.0, 1.5], "pressure_GPa": [3.38, 0.0, -3.06], "band_gap_eV": [5.668, 5.627, 5.598], "charge_+2": {"change_in_formation_energy_meV": [73, 0, -85], "the_same_at_the_conduction_band_meV": [155, 0, -142], "mean_distance_from_Sc_to_its_6_nearest_O_Å": [2.096, 2.105, 2.115], "mean_distance_from_N_to_its_2_nearest_O_Å": [1.437, 1.438, 1.44]}, "charge_+1": {"change_in_formation_energy_meV": [89, 0, -95], "the_same_at_the_conduction_band_meV": [130, 0, -123], "mean_distance_from_Sc_to_its_4_nearest_O_Å": [2.092, 2.098, 2.104], "mean_distance_from_N_to_its_1_nearest_O_Å": [1.375, 1.375, 1.376]}, "charge_0": {"change_in_formation_energy_meV": [83, 0, -86], "mean_distance_from_Sc_to_its_5_nearest_O_Å": [2.101, 2.106, 2.11], "mean_distance_from_N_to_its_1_nearest_O_Å": [1.488, 1.486, 1.484]}, "(+2/+1)_between_different_centres_above_the_valence_band_eV": [2.034, 2.018, 2.008], "(+1/0)_between_different_centres_above_the_valence_band_eV": [2.065, 2.07, 2.079]}, "biaxial_strain_on_(0 0 1)": {"strain_%": [-2.0, -1.0, 0.0, 1.0, 2.0], "stress_GPa": [-10.21, -4.89, 0.0, 4.36, 8.01], "volume_change_per_unit_strain": 1.42, "band_gap_eV": [5.648, 5.638, 5.627, 5.625, 5.643], "rise_of_the_valence_top_beyond_its_mean_slope_meV": [0, -1, 0, -4, -19], "charge_+2": {"change_in_formation_energy_meV": [132, 70, 0, -86, -194], "the_same_at_the_conduction_band_meV": [174, 93, 0, -90, -161], "mean_distance_from_Sc_to_its_6_nearest_O_Å": [2.086, 2.096, 2.105, 2.115, 2.125], "mean_distance_from_N_to_its_2_nearest_O_Å": [1.435, 1.437, 1.438, 1.439, 1.44]}, "charge_+1": {"change_in_formation_energy_meV": [44, 26, 0, -35, -79], "the_same_at_the_conduction_band_meV": [65, 37, 0, -37, -62], "mean_distance_from_Sc_to_its_4_nearest_O_Å": [2.091, 2.096, 2.098, 2.1, 2.098], "mean_distance_from_N_to_its_1_nearest_O_Å": [1.374, 1.375, 1.375, 1.377, 1.379]}, "charge_0": {"change_in_formation_energy_meV": [19, 17, 0, -28, -64], "mean_distance_from_Sc_to_its_5_nearest_O_Å": [2.103, 2.105, 2.106, 2.106, 2.104], "mean_distance_from_N_to_its_1_nearest_O_Å": [1.491, 1.488, 1.486, 1.483, 1.48]}, "(+2/+1)_between_different_centres_above_the_valence_band_eV": [1.93, 1.973, 2.018, 2.069, 2.133], "(+1/0)_between_different_centres_above_the_valence_band_eV": [2.045, 2.061, 2.07, 2.077, 2.085], "notes": ["At +2%, the two levels of the charge +1 are in reverse order, so these forms give it no stable range there, though another of its centres might."]}, "uniaxial_stress_along_[1 0 0]": {"strain_%": [-1.0, 0.0, 1.0], "stress_GPa": [-3.24, 0.0, 2.98], "volume_change_per_unit_strain": 0.55, "band_gap_eV": [5.607, 5.627, 5.648], "charge_+2": {"change_in_formation_energy_meV": [5, 0, -7], "the_same_at_the_conduction_band_meV": [-34, 0, 35], "mean_distance_from_Sc_to_its_6_nearest_O_Å": [2.101, 2.105, 2.109], "mean_distance_from_N_to_its_2_nearest_O_Å": [1.438, 1.438, 1.439]}, "charge_+1": {"change_in_formation_energy_meV": [-23, 0, 21], "the_same_at_the_conduction_band_meV": [-43, 0, 42], "mean_distance_from_Sc_to_its_4_nearest_O_Å": [2.098, 2.098, 2.098], "mean_distance_from_N_to_its_1_nearest_O_Å": [1.375, 1.375, 1.376]}, "charge_0": {"change_in_formation_energy_meV": [-58, 0, 50], "mean_distance_from_Sc_to_its_5_nearest_O_Å": [2.107, 2.106, 2.104], "mean_distance_from_N_to_its_1_nearest_O_Å": [1.487, 1.486, 1.484]}, "(+2/+1)_between_different_centres_above_the_valence_band_eV": [1.989, 2.018, 2.046], "(+1/0)_between_different_centres_above_the_valence_band_eV": [2.036, 2.07, 2.1]}}, "run_times": ["HSE06 relaxation and search for lower states of the perfect supercell, in the DFT code (144 atoms): 38 s on one H100.", "HSE06 relaxation and search for lower states, in the DFT code, 3 runs (144 atoms): 46 to 54 s each on one H100.", "HSE06 relaxations and searches for lower states under strain of the perfect supercell, in the DFT code, 2 runs (144 atoms): 71 to 140 s each on one H200.", "HSE06 relaxations and searches for lower states under strain of the perfect supercell, in the DFT code (144 atoms): 72 s on one H100.", "HSE06 relaxations and searches for lower states under strain, in the DFT code, 3 runs (144 atoms): 299 to 324 s each on one H100.", "DD-r²SCAN relaxation and search for lower states of the perfect supercell, in the DFT code (144 atoms): 51 s on one H100.", "DD-r²SCAN relaxation and search for lower states, in the DFT code, 3 runs (144 atoms): 57 to 66 s each on one H100.", "r²SCAN relaxation and search for lower states of the perfect supercell, in the DFT code (144 atoms): 185 s on 8 vCPUs (AMD EPYC).", "r²SCAN relaxation and search for lower states, in the DFT code, 3 runs (144 atoms): 383 to 503 s each on 8 vCPUs (AMD EPYC 9755)."]}